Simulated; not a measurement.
{"formula": "BiAuF8", "space_group": "P2_1/m", "property": "effective masses", "method": {"name": "r²SCAN+rVV10 without spin–orbit coupling or phonons, as the bare bands' conductivity masses, averaged over each edge's carriers at 300 K", "program": "The DFT code and BoltzTraP2 26.3.1"}, "notes": ["A carrier's mass is the harmonic mean over directions.", "The distance to the next band is the least at one k-point, among the states within 0.1 eV of the edge.", "Spin–orbit coupling on its heavy atoms can change the masses markedly.", "Coordinates of k are in the reciprocal axes of the conventional cell.", "The remaining notes are on the crystal's structure and ground state.", "In our tests on compounds of Rh, Ir, Pd, Pt or Au with oxygen or a halogen, the gap in r²SCAN+rVV10 was typically 30 to 50% narrower than HSE06's, which may itself be too wide."], "caution": "Some of these results are doubtful; see the notes after them.", "structure": {"cell": {"a": 6.25, "b": 6.567, "c": 7.088, "beta": 105.66}, "sites": [["Bi", "2e", 0.0785, 0.25, 0.4196], ["Au", "2e", 0.6973, 0.25, 0.8078], ["F", "2e", 0.4404, 0.25, 0.8982], ["F", "2e", 0.5081, 0.25, 0.5467], ["F", "2e", 0.8863, 0.25, 0.0713], ["F", "2e", 0.9712, 0.25, 0.7278], ["F", "4f", 0.1977, 0.5326, 0.6037], ["F", "4f", 0.2958, 0.0412, 0.1957]], "relaxed_in": "r²SCAN+rVV10", "starting_structure": "a guess, made by putting other elements into another crystal's structure, and relaxing or resizing it with learned potentials"}, "values": {"electron_mass_mₑ": 2.2, "electron_masses_by_direction_mₑ": {"along b": 1.1, "at 10° from c": 3.1, "at 10° from the normal to the bc plane": 9.9}, "electron_density_of_states_mass_mₑ": 4.7, "effective_density_of_conduction_states_at_300_K_per_cm3": 2.6e+20, "conduction_bottom_at": "near k = (0.08, 0, −0.39)", "distance_to_the_next_conduction_band_eV": 0.02, "hole_mass_mₑ": 4.1, "hole_masses_by_direction_mₑ": {"at 4° from [101]": 2.3, "along b": 3.9, "at 4° from [10−1]": 38}, "hole_density_of_states_mass_mₑ": 8.8, "effective_density_of_valence_states_at_300_K_per_cm3": 6.6e+20, "valence_top_at": "near k = (0.5, 0.2, 0)", "distance_to_the_next_valence_band_eV": 0.16}, "ground_state": {"method": "r²SCAN+rVV10", "program": "dft", "energy_above_hull_meV_per_atom": 0, "magnetic_order": "none"}, "notes_on_the_results": {"notes": ["HSE06 puts the valence top at zone-boundary point k = (0.5, 0, 0), so the holes' masses may differ from these."], "on_the_method": {"known_error": "We have no test on bands as narrow as its holes', whose masses depend strongly on the functional, and whose real carriers often hop as small polarons."}}, "run_times": {"this_property": ["r²SCAN+rVV10 single point with band energies, 6 runs (20 atoms, 36 k-points): from 10 s (bands at 63 k-points) to 25 s (bands at 320 k-points) on 16 vCPUs (AMD EPYC), summing to 1.8 min.", "r²SCAN+rVV10 single point with band energies (20 atoms, 36 k-points, bands at 2 k-points): 12 s on 4 vCPUs (AMD EPYC).", "BoltzTraP2, band interpolation and Boltzmann transport (20 atoms, 6 bands, 644 irreducible k-points): 29 s on 4 vCPUs (AMD EPYC).", "Together these used 31 vCPU-minutes."]}}